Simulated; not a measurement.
{"material": "P-6m2 MoP(10-11) on Cmce LaOS(111)", "family": "metals on semiconductors and insulators", "design": {"substrate": "LaOS", "film": "MoP", "fit": 1}, "method": "One abrupt interface between two stoichiometric slabs in vacuum, at 0 K, with the film strained to the substrate. Indices are on the axes of each space group's standard setting. Each crystal was relaxed beforehand in r²SCAN+rVV10 in VASP. The learned potential PET-MAD ranked its faces and endings, and with D3 chose the arrangement, and but for magnetic metals and some other magnets set the film's thinning and inner displacements and each slab's far face, which DFT holds as they are. r²SCAN+rVV10 in our DFT code (PAW, 480 eV, dipole correction) relaxed up to 6 Å on each side of the interface, and the same atoms of each slab alone, for up to three pairs of endings. The values are those of the pair with the highest work of separation less the cost of its two cuts, which is the potential's less what the bare slabs gain in DFT. Band edges are those of the unstrained bulk crystals in HSE06, plus any spin–orbit shift from r²SCAN in VASP, lined up by the atoms' potentials in each slab's middle, and followed to the interface along any field there.", "check_against_measurements": {"summary": "The barriers were compared with published measurements on 249 pairs, whatever face was measured and with a pair's two barriers related by its measured gap, and were 0.45 eV off for electrons and 0.53 for holes (root mean square), with the largest misses on wide gaps. Their differences between two substrates under one metal beat predicting none, though for electrons only narrowly without the gaps of over 5 eV, but those between two metals on one substrate didn't: they were 0.44 eV off against 0.38, though 70% of those measured at 0.2 eV or more had the right sign. The works were compared with those of 62 pairs, mostly from liquid drops on ceramics or glass and then raised by 28% (the median by which the solid metals' calculated surface energies exceed their liquids' measured surface tensions), and were 0.76 J/m² too high on average, most of all on nitrides, SiC and diamond, and their differences were worse than predicting none (1.04 against 0.54 J/m²). The dipole is unchecked. Where two metals' barriers were calculated to differ by 0.65 eV or more, the measured difference was typically a third of that, so a ranking of metals is the calculation's, and may not hold in real contacts. The 25 electron barriers that were calculated at 0.6 eV or less, with 1.5 eV or more for holes, were 0.5 eV too low on average. About a fifth of the library was added after this comparison: most of its magnets, ordered alloys and semimetals, every crystal of over 24 atoms, and those with Pr, Nd or a noble gas. Eleven electron barriers with those metals, seven of them Cr's, were then 0.77 eV off, or 0.43 without Cr on BN, which was 2.2 eV too low. Three more were stopped unfinished.", "properties": {"electron barrier": {"bar": "missed, with an error in a change of substrate of 0.63 eV, against a bar of 0.40 and 1.31 for predicting no change", "least_change_taken_as_resolved": "0.65 eV"}, "hole barrier": {"bar": "missed, with an error in a change of substrate of 0.80 eV, against a bar of 0.40 and 1.71 for predicting no change", "least_change_taken_as_resolved": "0.8 eV"}}, "failed": {"a barrier's change between two metals on one substrate": "an error of 0.44 eV, against a bar of 0.40 and 0.38 for predicting no change", "work of separation": "an error in a change of 1.04 J/m², against a bar of 0.45 and 0.54 for predicting no change"}}, "known_limit": "Against measurements of liquid metals on crystals with a gap, this method's works of separation did worse than predicting no change. They are those of ideal, clean faces, and can be many times the measured ones, above all on diamond, SiC and nitrides. Our DFT code often warns that a k-mesh, which is shifted off Γ, lacks the crystal's symmetry. For 107 bulk crystals with that warning, the HSE06 gaps were within 0.1 eV of VASP's. Its effect on the slabs is untested.", "warnings": ["Nothing tests how far the two crystals would react in time, or whether this interface could be grown. Other faces, endings or oxygen contents can give very different values."], "caution": "Some of these results are doubtful; see the notes after them.", "substrate": {"formula": "LaOS", "space_group": "Cmce", "lattice_lengths_A": [13.189, 5.927, 5.923], "face": "(111)", "cells_in_the_ending": 1, "outer_planes_before_relaxing": "La₂, O₂S at 0.4 Å, S₂ at 1.4 Å, O₂S at 2.4 Å", "on_the_relaxed_bare_face": "each element's outermost atom lies at a depth of 0.0 Å for S, 0.6 Å for La and 0.8 Å for O", "hse06_gap_eV": 2.51, "r2scan_rvv10_gap_without_spin_orbit_coupling_eV": 1.82, "spin_orbit_coupling_included": true, "bare_ionisation_energy_eV": 3.67, "bare_electron_affinity_eV": 1.15}, "film": {"formula": "MoP", "space_group": "P-6m2", "lattice_lengths_A": [3.229, 3.229, 3.18], "face": "(10-11)", "cells_in_the_ending": 1, "outer_planes_before_relaxing": "Mo, P at 0.4 Å, Mo at 2.1 Å, P at 2.5 Å", "on_the_relaxed_bare_face": "each element's outermost atom lies at a depth of 0.0 Å for P and 0.1 Å for Mo", "note": "The lattice lengths are the unstrained crystal's, and the bare levels the strained film's.", "bare_work_function_eV": 4.68}, "fit": "9 cells of MoP(10-11) on 2 of LaOS(111), with [1-210] along [11-2], in 116.0 Å² and 228 atoms; the film is strained by −1.4% and −4.5% in the plane and +1.9% along its normal", "values": {"electron_barrier_eV": 2.13, "hole_barrier_eV": 0.38, "work_of_separation_J_per_m2": 1.52, "shortest_distance_across_A": 1.89, "interface_dipole_eV": 1.39}, "standard_errors": {}, "definitions": {"electron_barrier_eV": "The substrate's conduction edge less the Fermi level.", "hole_barrier_eV": "The Fermi level less the substrate's valence edge.", "work_of_separation_J_per_m2": "The energy to part the interface into two relaxed slabs, with the film still strained.", "shortest_distance_across_A": "The shortest distance between an atom of the substrate and one of the film.", "interface_dipole_eV": "How far joining raises the film's levels against the substrate's, from where a common vacuum level puts them."}, "search": ["the learned potential PET-MAD, with D3's dispersion, relaxed 32 placings, and has a work of separation of 1.50 J/m² for this one", "LaOS ends, before relaxing and in one cell of its face, in La₂, O₂S at 0.4 Å, S₂ at 1.4 Å, O₂S at 2.4 Å", "MoP ends, before relaxing and in one cell of its face, in Mo, P at 0.4 Å, Mo at 2.1 Å, P at 2.5 Å"], "other_endings": [], "bonding": "shortest distance across 1.89 Å (Mo–O, the film's atom first); contacts within 1.17 times their covalent radii and 0.7 Å of both atoms' shortest: Mo–O 1.7 per nm² at 1.89 Å, Mo–S 4.3 per nm² at 2.21–2.44 Å, P–La 4.3 per nm² at 3.12–3.52 Å, Mo–La 1.7 per nm² at 3.29–3.43 Å", "structure": {"cell_A": [[4.8, 8.019, 0.0], [-9.66, 8.019, 0.0], [0.0, 0.0, 46.08]], "symbols": "La La O S O S S O S O La La La La O S O S S O S O La La La La O S O S S O S O La La La La O S O S S O S O La La La La O S O S S O S O La La La La O S O S S O S O La La La La O S O S S O S O La La La La O S O S S O S O La La La La O S O S S O S O La La La La O S O S S O S O La La P Mo P Mo P Mo P Mo P Mo P Mo P Mo P Mo P Mo P Mo P Mo P Mo P Mo P Mo P Mo P Mo P Mo P Mo P Mo P Mo P Mo P Mo P Mo P Mo P Mo P Mo P Mo P Mo P Mo P Mo P Mo P Mo P Mo P Mo P Mo P Mo P Mo P Mo P Mo P Mo P Mo P Mo P Mo P Mo P Mo P Mo P Mo P Mo P Mo P Mo P Mo P Mo P Mo P Mo", "substrate_atoms": 120, "positions_from_the_learned_potential_A": [[-5.36, 13.8, 7.38], [-4.13, 9.63, 7.39], [2.69, 7.4, 7.61], [-8.62, 8.36, 6.8], [-5.56, 11.46, 7.55], [0.32, 3.4, 8.53], [-0.28, 5.41, 8.54], [-6.1, 13.5, 9.51], [-8.54, 8.38, 8.89], [-4.91, 9.45, 9.55], [-6.54, 11.17, 9.71], [1.87, 7.13, 9.8], [-3.19, 10.0, 11.12], [-4.39, 13.99, 11.12], [-4.89, 11.69, 11.41], [0.86, 4.64, 11.43], [3.6, 7.65, 11.46], [0.24, 7.75, 12.43], [-7.59, 9.75, 12.43], [-3.69, 9.86, 13.4], [1.46, 4.83, 13.43], [-4.88, 13.83, 13.45], [3.09, 7.51, 13.78], [-5.35, 11.52, 13.78], [-0.78, 6.34, 15.07], [0.44, 2.33, 15.07], [-2.47, 8.04, 15.4], [-6.38, 9.02, 15.42], [-3.66, 12.01, 15.44], [-6.99, 12.12, 16.42], [2.07, 6.1, 16.42], [-1.26, 6.22, 17.4], [-5.77, 9.2, 17.42], [-0.02, 2.17, 17.44], [-4.14, 11.89, 17.78], [4.31, 7.88, 17.78], [-8.01, 10.71, 19.06], [0.44, 6.7, 19.06], [-0.04, 4.39, 19.39], [-6.38, 13.39, 19.42], [-8.46, 8.36, 19.44], [-4.56, 8.48, 20.41], [-5.16, 10.48, 20.42], [1.18, 2.51, 21.39], [-5.8, 13.57, 21.42], [-0.06, 6.6, 21.44], [-9.01, 8.24, 21.77], [-0.55, 4.2, 21.65], [1.55, 7.02, 23.18], [-6.99, 11.05, 23.26], [-7.28, 8.6, 23.52], [-3.23, 9.78, 23.88], [1.03, 4.69, 23.3], [-4.68, 12.7, 24.22], [-5.34, 14.69, 24.28], [0.35, 6.58, 25.13], [-5.53, 10.22, 26.5], [1.4, 2.76, 25.19], [-0.24, 4.32, 25.3], [-8.43, 8.58, 25.65], [-2.93, 5.78, 7.38], [-1.7, 1.61, 7.39], [-4.54, 7.4, 7.61], [-1.39, 8.36, 6.8], [-3.13, 3.44, 7.55], [-2.11, 11.42, 8.53], [-2.71, 13.43, 8.54], [-3.67, 5.48, 9.51], [-1.31, 8.38, 8.89], [2.32, 9.45, 9.55], [0.69, 11.17, 9.71], [-5.36, 7.13, 9.8], [-0.76, 1.98, 11.12], [-1.96, 5.97, 11.12], [-2.46, 3.67, 11.41], [-1.56, 12.66, 11.43], [-3.63, 7.65, 11.46], [-6.99, 7.75, 12.43], [-0.36, 9.75, 12.43], [-1.26, 1.84, 13.4], [-5.77, 4.83, 13.43], [-2.45, 5.81, 13.45], [-4.14, 7.51, 13.78], [-2.92, 3.5, 13.78], [-3.21, 14.36, 15.07], [-1.99, 10.35, 15.07], [4.76, 8.04, 15.4], [0.85, 9.02, 15.42], [-1.23, 3.99, 15.44], [-4.56, 4.1, 16.42], [-5.16, 6.1, 16.42], [-3.69, 14.24, 17.4], [1.46, 9.2, 17.42], [-2.45, 10.19, 17.44], [-1.71, 3.87, 17.78], [-2.92, 7.88, 17.78], [-0.78, 10.71, 19.06], [-6.79, 6.7, 19.06], [-2.47, 12.41, 19.39], [-3.95, 5.38, 19.42], [-1.23, 8.36, 19.44], [2.67, 8.48, 20.41], [-2.73, 2.46, 20.42], [-1.13, 10.65, 21.38], [-3.38, 5.58, 21.44], [-7.2, 6.52, 21.46], [-1.7, 8.31, 21.73], [-2.94, 12.2, 21.77], [-5.57, 7.05, 23.01], [0.56, 11.09, 23.06], [-0.02, 8.86, 23.42], [-1.44, 2.13, 23.59], [-1.22, 12.77, 23.52], [-3.48, 4.73, 25.89], [-2.8, 6.02, 24.31], [-7.46, 6.29, 26.27], [2.92, 8.66, 26.56], [-0.56, 10.47, 26.25], [-2.19, 12.09, 25.53], [-1.03, 8.27, 25.49], [0.97, 9.94, 39.28], [2.95, 8.63, 38.74], [1.6, 7.65, 37.08], [0.88, 9.94, 36.72], [-0.41, 8.93, 34.96], [1.57, 7.65, 34.6], [1.86, 9.31, 32.82], [-0.44, 8.93, 32.5], [2.54, 7.03, 30.69], [1.79, 9.32, 30.35], [0.48, 8.27, 28.47], [-1.83, 7.88, 28.5], [-6.52, 5.49, 39.28], [-4.54, 4.17, 38.74], [-1.08, 11.21, 37.08], [-6.6, 5.49, 36.72], [-3.1, 12.49, 34.96], [-1.12, 11.21, 34.6], [-5.62, 4.86, 32.81], [-3.13, 12.49, 32.49], [-0.16, 10.6, 30.7], [-5.66, 4.86, 30.31], [-2.25, 11.9, 28.51], [-4.56, 11.43, 28.34], [-2.23, 4.59, 39.28], [-0.25, 3.28, 38.74], [-1.6, 2.3, 37.08], [-2.32, 4.6, 36.72], [-3.61, 3.58, 34.96], [-1.63, 2.3, 34.6], [-1.34, 3.96, 32.82], [-3.65, 3.58, 32.48], [-0.69, 1.68, 30.73], [-1.39, 3.95, 30.36], [-2.75, 2.99, 28.47], [-0.3, 10.56, 28.17], [0.46, 1.03, 39.28], [-7.23, 7.74, 38.74], [-3.77, 14.78, 37.08], [0.37, 1.03, 36.72], [3.88, 8.04, 34.96], [-3.81, 14.78, 34.6], [-8.31, 8.42, 32.83], [3.84, 8.03, 32.48], [-2.82, 14.16, 30.71], [-8.34, 8.42, 30.38], [-4.82, 15.44, 28.52], [2.49, 7.04, 28.32], [-4.92, 8.16, 39.28], [-2.94, 6.85, 38.74], [-4.28, 5.87, 37.08], [-5.0, 8.16, 36.72], [-6.3, 7.14, 34.96], [-4.32, 5.87, 34.6], [-4.03, 7.53, 32.83], [-6.33, 7.14, 32.5], [-3.35, 5.24, 30.69], [-4.07, 7.51, 30.39], [-5.31, 6.61, 28.41], [-2.85, 14.21, 28.17], [-0.63, 7.27, 39.28], [1.35, 5.96, 38.74], [0.0, 4.97, 37.08], [-0.72, 7.27, 36.72], [-2.01, 6.25, 34.96], [-0.03, 4.97, 34.6], [0.27, 6.64, 32.82], [-2.05, 6.24, 32.5], [0.93, 4.35, 30.74], [0.24, 6.62, 30.38], [-1.04, 5.67, 28.31], [-3.39, 5.29, 28.25], [2.06, 3.7, 39.28], [-5.63, 10.41, 38.74], [-6.97, 9.43, 37.08], [1.97, 3.71, 36.72], [0.68, 2.69, 34.96], [-7.01, 9.43, 34.6], [-6.71, 11.1, 32.82], [0.64, 2.68, 32.5], [-6.04, 8.83, 30.74], [-6.74, 11.08, 30.37], [-8.1, 10.12, 28.43], [-0.77, 1.7, 28.38], [-3.32, 10.83, 39.28], [-1.34, 9.52, 38.74], [-2.68, 8.54, 37.08], [-3.4, 10.83, 36.72], [-4.7, 9.82, 34.96], [-2.72, 8.54, 34.6], [-2.42, 10.21, 32.83], [-4.72, 9.81, 32.5], [-1.76, 7.91, 30.76], [-2.46, 10.21, 30.37], [-3.71, 9.17, 28.46], [-6.08, 8.87, 28.37], [3.66, 6.38, 39.28], [-4.03, 13.08, 38.74], [-5.37, 12.1, 37.08], [3.57, 6.38, 36.72], [2.28, 5.36, 34.96], [-5.41, 12.1, 34.6], [-5.1, 13.77, 32.81], [2.25, 5.36, 32.49], [-4.45, 11.47, 30.71], [-5.12, 13.75, 30.33], [-6.48, 12.79, 28.32], [0.88, 4.36, 28.47]], "relaxed_positions_A": [[-5.36, 13.8, 7.38], [-4.13, 9.63, 7.39], [2.69, 7.4, 7.61], [-8.62, 8.36, 6.8], [-5.56, 11.46, 7.55], [0.32, 3.4, 8.53], [-0.28, 5.41, 8.54], [-6.1, 13.5, 9.51], [-8.54, 8.38, 8.89], [-4.91, 9.45, 9.55], [-6.54, 11.17, 9.71], [1.87, 7.13, 9.8], [-3.19, 10.0, 11.12], [-4.39, 13.99, 11.12], [-4.89, 11.69, 11.41], [0.86, 4.64, 11.43], [3.6, 7.65, 11.46], [0.24, 7.75, 12.43], [-7.59, 9.75, 12.43], [-3.69, 9.86, 13.4], [1.46, 4.83, 13.43], [-4.88, 13.83, 13.45], [3.09, 7.51, 13.78], [-5.35, 11.52, 13.78], [-0.78, 6.34, 15.07], [0.44, 2.33, 15.07], [-2.47, 8.04, 15.4], [-6.38, 9.02, 15.42], [-3.66, 12.01, 15.44], [-6.99, 12.12, 16.42], [2.07, 6.1, 16.42], [-1.26, 6.22, 17.4], [-5.77, 9.2, 17.42], [-0.02, 2.17, 17.44], [-4.14, 11.89, 17.78], [4.31, 7.88, 17.78], [-8.01, 10.71, 19.06], [0.44, 6.7, 19.06], [-0.04, 4.39, 19.39], [-6.38, 13.39, 19.42], [-8.46, 8.36, 19.44], [-4.56, 8.48, 20.41], [-5.16, 10.48, 20.42], [1.2, 2.52, 21.41], [-5.78, 13.58, 21.41], [0.01, 6.6, 21.41], [-8.98, 8.24, 21.78], [-0.54, 4.24, 21.69], [1.58, 7.04, 23.18], [-6.95, 11.04, 23.23], [-7.22, 8.6, 23.56], [-3.29, 9.8, 23.91], [1.09, 4.71, 23.32], [-4.66, 12.71, 24.26], [-5.29, 14.71, 24.26], [0.47, 6.63, 25.23], [-5.46, 10.19, 26.65], [1.5, 2.77, 25.24], [-0.13, 4.38, 25.3], [-8.43, 8.62, 25.66], [-2.93, 5.78, 7.38], [-1.7, 1.61, 7.39], [-4.54, 7.4, 7.61], [-1.39, 8.36, 6.8], [-3.13, 3.44, 7.55], [-2.11, 11.42, 8.53], [-2.71, 13.43, 8.54], [-3.67, 5.48, 9.51], [-1.31, 8.38, 8.89], [2.32, 9.45, 9.55], [0.69, 11.17, 9.71], [-5.36, 7.13, 9.8], [-0.76, 1.98, 11.12], [-1.96, 5.97, 11.12], [-2.46, 3.67, 11.41], [-1.56, 12.66, 11.43], [-3.63, 7.65, 11.46], [-6.99, 7.75, 12.43], [-0.36, 9.75, 12.43], [-1.26, 1.84, 13.4], [-5.77, 4.83, 13.43], [-2.45, 5.81, 13.45], [-4.14, 7.51, 13.78], [-2.92, 3.5, 13.78], [-3.21, 14.36, 15.07], [-1.99, 10.35, 15.07], [4.76, 8.04, 15.4], [0.85, 9.02, 15.42], [-1.23, 3.99, 15.44], [-4.56, 4.1, 16.42], [-5.16, 6.1, 16.42], [-3.69, 14.24, 17.4], [1.46, 9.2, 17.42], [-2.45, 10.19, 17.44], [-1.71, 3.87, 17.78], [-2.92, 7.88, 17.78], [-0.78, 10.71, 19.06], [-6.79, 6.7, 19.06], [-2.47, 12.41, 19.39], [-3.95, 5.38, 19.42], [-1.23, 8.36, 19.44], [2.67, 8.48, 20.41], [-2.73, 2.46, 20.42], [-1.13, 10.64, 21.41], [-3.33, 5.59, 21.43], [-7.15, 6.52, 21.5], [-1.7, 8.25, 21.75], [-2.92, 12.2, 21.77], [-5.51, 7.04, 23.02], [0.58, 11.07, 23.0], [-0.01, 8.86, 23.45], [-1.34, 2.03, 23.64], [-1.18, 12.75, 23.55], [-3.92, 5.03, 26.17], [-2.37, 5.97, 23.92], [-7.5, 6.27, 26.39], [2.97, 8.7, 26.68], [-0.59, 10.39, 26.36], [-2.15, 12.1, 25.54], [-1.09, 8.17, 25.44], [0.91, 10.02, 39.45], [2.88, 8.71, 38.91], [1.54, 7.73, 37.24], [0.82, 10.02, 36.88], [-0.47, 9.01, 35.12], [1.5, 7.73, 34.76], [1.82, 9.38, 32.97], [-0.48, 8.99, 32.66], [2.53, 7.05, 30.82], [1.77, 9.34, 30.47], [0.46, 8.23, 28.59], [-1.82, 7.88, 28.64], [-6.58, 5.56, 39.45], [-4.6, 4.25, 38.91], [-1.15, 11.29, 37.24], [-6.66, 5.57, 36.88], [-3.16, 12.57, 35.12], [-1.18, 11.29, 34.76], [-5.66, 4.92, 32.96], [-3.17, 12.54, 32.64], [-0.17, 10.62, 30.84], [-5.67, 4.9, 30.47], [-2.22, 11.9, 28.66], [-4.52, 11.46, 28.46], [-2.29, 4.67, 39.45], [-0.32, 3.36, 38.91], [-1.66, 2.38, 37.24], [-2.38, 4.68, 36.88], [-3.67, 3.66, 35.12], [-1.7, 2.38, 34.76], [-1.38, 4.03, 32.96], [-3.69, 3.63, 32.63], [-0.71, 1.72, 30.88], [-1.41, 4.01, 30.5], [-2.78, 3.0, 28.64], [-0.31, 10.49, 28.22], [0.39, 1.11, 39.45], [-7.29, 7.82, 38.91], [-3.83, 14.86, 37.24], [0.31, 1.11, 36.88], [3.82, 8.11, 35.12], [-3.87, 14.86, 34.76], [-8.36, 8.48, 32.98], [3.79, 8.09, 32.63], [-2.85, 14.2, 30.86], [-8.35, 8.47, 30.52], [-4.8, 15.49, 28.65], [2.51, 7.06, 28.42], [-4.98, 8.24, 39.45], [-3.0, 6.93, 38.91], [-4.35, 5.95, 37.24], [-5.06, 8.24, 36.88], [-6.36, 7.22, 35.12], [-4.38, 5.95, 34.76], [-4.06, 7.59, 32.99], [-6.38, 7.2, 32.66], [-3.36, 5.3, 30.86], [-4.07, 7.57, 30.56], [-5.34, 6.62, 28.68], [-2.84, 14.22, 28.28], [-0.69, 7.35, 39.45], [1.28, 6.04, 38.91], [-0.06, 5.05, 37.24], [-0.78, 7.35, 36.88], [-2.07, 6.33, 35.12], [-0.1, 5.05, 34.76], [0.24, 6.7, 32.97], [-2.08, 6.31, 32.66], [0.93, 4.37, 30.87], [0.22, 6.63, 30.53], [-1.03, 5.7, 28.43], [-3.4, 5.31, 28.3], [1.99, 3.78, 39.45], [-5.69, 10.49, 38.91], [-7.03, 9.51, 37.24], [1.91, 3.79, 36.88], [0.62, 2.77, 35.12], [-7.07, 9.51, 34.76], [-6.74, 11.15, 32.96], [0.6, 2.74, 32.65], [-6.04, 8.86, 30.88], [-6.74, 11.11, 30.5], [-8.09, 10.11, 28.54], [-0.75, 1.76, 28.51], [-3.38, 10.91, 39.45], [-1.4, 9.6, 38.91], [-2.75, 8.62, 37.24], [-3.46, 10.91, 36.88], [-4.76, 9.9, 35.12], [-2.78, 8.62, 34.76], [-2.45, 10.27, 32.97], [-4.76, 9.87, 32.65], [-1.75, 7.94, 30.91], [-2.46, 10.23, 30.52], [-3.71, 9.21, 28.58], [-6.07, 8.86, 28.5], [3.59, 6.46, 39.45], [-4.09, 13.16, 38.91], [-5.43, 12.18, 37.24], [3.51, 6.46, 36.88], [2.22, 5.44, 35.12], [-5.47, 12.18, 34.76], [-5.14, 13.83, 32.95], [2.21, 5.41, 32.64], [-4.45, 11.51, 30.85], [-5.14, 13.78, 30.47], [-6.49, 12.8, 28.47], [0.88, 4.35, 28.58]], "largest_force_eV_per_A": 0.072}, "notes_on_the_results": {"warnings": ["The joined cell has rearranged, moving an atom of S in LaOS by 2.5 Å, and another search could end elsewhere.", "The crystals have begun to react or mix, and the values include that. These atoms have lost at least half of their shortest bonds to their own crystal, and are bonded to the other: 3 S of LaOS (from S to Mo)."]}, "run_times": ["structure search with the learned potential PET-MAD and D3 (228 atoms): 569 s on 16 vCPUs (AMD EPYC).", "r²SCAN+rVV10 potentials and edges of a bulk crystal in our DFT code (12 atoms): 8 s on 16 vCPUs (AMD EPYC).", "HSE06 band edges of a bulk crystal in our DFT code (12 atoms): 12 s on 16 vCPUs (AMD EPYC).", "r²SCAN+rVV10 relaxation of a slab in our DFT code, 3 runs (108 to 228 atoms): 159 to 2,481 s each on 16 vCPUs (Intel Xeon).", "r²SCAN+rVV10 single point of a slab in our DFT code (228 atoms): 468 s on 60 vCPUs (Intel Xeon).", "r²SCAN+rVV10 single point of a slab in our DFT code, 2 runs (108 to 120 atoms): 150 to 501 s each on 16 vCPUs (Intel Xeon)."]}